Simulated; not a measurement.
{"property": "local vibrational modes of a defect", "host": "wurtzite ZnO", "formula": "ZnO", "defect": "F on a site of O paired with N on a site of O", "symbol": "F_O–N_O", "charge": "+1", "space_group_of_the_host": "P6_3mc", "series": ["Local modes of N on a site of O paired with another defect, in wurtzite ZnO", "Local modes of F_O–N_O in wurtzite ZnO, by charge", "Local modes of F_O–N_O(+1) across hosts"], "method": "Every value is calculated by DFT, and not measured, in the plane-wave PAW program VASP 6.6.1, and is in the meta-GGA r²SCAN unless it's under another method's name. The cell has 72 sites, on the lattice of r²SCAN in our DFT code, with one mean-value k-point, a cutoff of 500 eV and the PAW files F_GW_new, N_GW_new, O_GW_new and Zn_GW. Its charge has a uniform background, and its forces no correction for that. Each run began with a rough one in PBEsol, from neutral atoms, whose mismatch in charge can set off a BRMIX warning there. The form and spin that it starts from were the lowest at this charge in HSE06, in a search of many sites, shapes and spins in our DFT code, on an earlier build, in which this charge is stable for some Fermi levels. That leaves out states whose carrier spreads into the host's bands. Such a search misses a lower form in about 4% of cases. r²SCAN relaxed that start, and moved each light atom (N#1 and F#2) by ±0.02 Å along three axes. The other force constants began as the perfect supercell's in r²SCAN, with guessed springs for new bonds. Those that a local mode needs were then calculated, by further moves along it, until at least 95% of it lay along calculated moves. That analysis is by our own code. To compare methods, the screened hybrid HSE06 and the GGAs PBEsol and RPBE were each set to relax the defect in that cell, and to move it there along the highest of those modes, up to three (only the highest of a degenerate set), allowing for a small change in their shape. All keep that one lattice. Each method's own would change its values. There is no dispersion term, spin–orbit coupling, temperature or zero-point expansion of the lattice.", "lab_check": "For modes of heavier atoms, r²SCAN passed a check against 45 measured lines in semiconductors, with none in an oxide. It found no mode for one. Its harmonic values of the rest were 2.0% off on average and 9% at worst, and its changes between defects in one host were 8% off, with the right sign in 269 of the 270 that were over 3%. HSE06 was about 2% off, and PBEsol and RPBE 3 to 4% too low. Over both H and heavier atoms, 45 isotope shifts were 4.6% off. Most of the measured lines were read in abstracts, reviews and tables, and no mode in a gap of the host's bands was among them.", "known_error": "In 95 defects in oxides, nitrides and other crystals with wide gaps, a cell of about twice this size changed local modes by 0.5% on average and 2.6% at most, but for one that relaxed otherwise. A 2×2×2 k-mesh changed those of about 120 defects by 0.2% on average and 3% at most. Harder PAW files at 950 eV changed 115 defects' modes by 0.5% on average and 7% at most. Moving every atom changed three defects' by at most 0.2%. A mode near a band's edge can count as local in one cell and not in another, and one can be missed if it's weakly localised, above all in a gap, or if it lies mostly on a displaced neighbour. Under 1,000 cm⁻¹ HSE06's values, which come from its forces, are now and then rough. ", "definitions": "A local mode here lies outside the perfect crystal's phonon bands (over 1% above their top, or in a gap and 2.5% clear of them), and has at least 30% of its kinetic energy on the light atoms and their neighbours. The defect's other atoms may have modes of their own, which are given apart, and only where they were calculated and lie over 2% above the bands. The point group is that of the atoms within about 3 Å of the defect, to 0.05 Å. Modes that it makes degenerate are given as one, at their mean, since the cell's shape and its k-points can split them, and can lower the point group too. Wavenumbers are harmonic unless they're called anharmonic, and are for each element's commonest isotope. Whether a mode shows in infrared absorption or Raman scattering isn't calculated. A light atom's force constants and own wavenumbers are with every other atom held, along its three principal axes, and aren't lines of a spectrum. Its quartiles are those of the wavenumbers among which its kinetic energy along that axis is shared once all atoms move. Inside the host's bands these are rough, since they rest mostly on the perfect crystal's force constants, and are no sharp lines. A small v is a vacancy.", "structure_in_r²SCAN": {"shape": "One N lies on a 4-fold site of O, with 4 Zn at 1.90 to 1.98 Å. One F lies on a 4-fold site of O, with 4 Zn at 2.14 to 2.25 Å. Those two atoms are 3.24 Å apart.", "point_group": "Cs", "atoms_Å": {"N#1": "0.000 0.000 0.000", "F#2": "1.623 -0.945 -2.644", "Zn#3": "-0.203 0.123 -1.881", "Zn#4": "1.571 -0.916 0.628", "Zn#5": "-0.084 1.866 0.657", "Zn#6": "-1.652 -0.876 0.663", "Zn#7": "3.348 0.086 -1.916", "Zn#8": "1.598 -2.959 -1.915", "Zn#9": "1.587 -0.924 -4.790"}, "largest_force_left_eV/Å": 0.008}, "electrons_in_r²SCAN": {"net_spin_μB": 1, "moments_in_the_atoms'_spheres_μB": {"N#1": 0.4, "Zn#5": 0.06, "Zn#6": 0.07}, "least_gap_within_one_spin_at_the_k_point_eV": 0.52, "energies_of_other_net_spins_above_it_unrelaxed_eV": {"3 μB": 2.21}}, "top_of_the_host's_phonon_bands_in_r²SCAN": "584 cm⁻¹, from the force constants of a perfect cell of 140 sites. Those lack the long-range field of the longest longitudinal optical waves, which may lie higher, or in a gap. Without that field a gap among the optical bands can also close, and a mode in it then isn't listed.", "local_modes": [{"r²SCAN_wavenumber_cm⁻¹": 635, "degeneracy": 1, "lies": "9% above the host's phonon bands", "shares_of_its_kinetic_energy": {"N#1": 0.87, "Zn#3": 0.05, "Zn#4": 0.03}, "moves_for_a_longest_of_1": {"N#1": "0.53 -0.32 0.79", "Zn#3": "-0.02 0.01 -0.11", "Zn#4": "-0.07 0.04 -0.03"}, "changes_of_bonds_with_those_moves": {"N#1–Zn#3": 0.97, "N#1–Zn#4": -0.93}, "direction_of_N#1's_move": "38° from the c axis", "isotopes_in_r²SCAN": [{"change": "¹⁵N in place of ¹⁴N at N#1", "wavenumber_cm⁻¹": 617, "shift_cm⁻¹": -18.4}], "by_method_cm⁻¹": {"r²SCAN": 635, "HSE06": 631, "PBEsol": 631, "RPBE": 642}, "methods'_range_as_%_of_their_mean": 1.8}], "light_atoms_in_r²SCAN": [{"atom": "N#1", "neighbours_Å": {"Zn#3": 1.895, "Zn#4": 1.924, "Zn#5": 1.98, "Zn#6": 1.984}, "principal_axes": [{"axis": "-0.54 0.32 -0.77", "force_constant_eV/Å²": 18.6, "own_wavenumber_cm⁻¹": 600, "quartiles_cm⁻¹": [640, 640, 640]}, {"axis": "0.67 -0.39 -0.63", "force_constant_eV/Å²": 13.2, "own_wavenumber_cm⁻¹": 506, "quartiles_cm⁻¹": [510, 530, 560]}, {"axis": "0.51 0.86 0.00", "force_constant_eV/Å²": 9.55, "own_wavenumber_cm⁻¹": 431, "quartiles_cm⁻¹": [380, 420, 510]}]}, {"atom": "F#2", "neighbours_Å": {"Zn#7": 2.138, "Zn#8": 2.142, "Zn#9": 2.146, "Zn#3": 2.249}, "principal_axes": [{"axis": "0.15 -0.11 0.98", "force_constant_eV/Å²": 4.94, "own_wavenumber_cm⁻¹": 266, "quartiles_cm⁻¹": [260, 260, 270]}, {"axis": "0.50 0.86 0.02", "force_constant_eV/Å²": 4.8, "own_wavenumber_cm⁻¹": 262, "quartiles_cm⁻¹": [260, 260, 260]}, {"axis": "0.85 -0.49 -0.18", "force_constant_eV/Å²": 3.45, "own_wavenumber_cm⁻¹": 222, "quartiles_cm⁻¹": [210, 220, 220]}]}], "bonds_by_method_Å": {"mean from N#1 to Zn#3 and Zn#4": {"r²SCAN": 1.909, "HSE06": 1.924, "PBEsol": 1.898, "RPBE": 1.901}, "mean from F#2 to Zn#7, Zn#8 and Zn#9": {"r²SCAN": 2.142, "HSE06": 2.148, "PBEsol": 2.147, "RPBE": 2.143}}, "host_crystal": {"primitive_cell_Å": ["3.2354 0.0000 0.0000", "-1.6177 2.8020 0.0000", "0.0000 0.0000 5.2115"], "supercell_matrices": {"72 sites": [[-1, -3, -1], [1, 3, -1], [3, 0, -1]]}}, "run_times": ["r²SCAN relaxation, force constants and local modes, in VASP, in the small cell (72 atoms): 10,018 s on 16 vCPUs (AMD EPYC).", "HSE06 relaxation and displacements, in VASP, in the small cell (72 atoms): 5,381 s on 32 vCPUs (AMD EPYC).", "PBEsol relaxation and displacements, in VASP, in the small cell (72 atoms): 1,124 s on 16 vCPUs (AMD EPYC).", "RPBE relaxation and displacements, in VASP, in the small cell (72 atoms): 853 s on 16 vCPUs (Intel Xeon).", "r²SCAN single point at another spin, in VASP, in the small cell (72 atoms): 280 s on 16 vCPUs (Intel Xeon)."]}